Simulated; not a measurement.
{"formula": "ErH2Cl", "space_group": "P-3m1", "property": "orbital make-up of the electronic states", "method": {"name": "r²SCAN+rVV10, with Löwdin's projections of the states", "program": "our DFT code", "known_error": "In our tests on 61 crystals, our DFT code and VASP agreed within 0.05 eV on a centre and 1 point on a share nine times in ten, but another choice of orbitals often changes a share by 10 to 60% of itself, and typically moves a centre by 0.1 eV, or by 0.3 for an early metal's d and 0.7 for a metal's p."}, "notes": ["Our DFT code projects the states on free atoms' orbitals, made orthogonal by Löwdin's method, and our own script averages over energy, so counts and shares are approximate.", "A shell's centre is the mean energy of the middle 80% of its filled states, over all its element's atoms, and its marks are the means around their 10% and 90% points. Its count includes its share of the bonds, so a formally empty shell has one too.", "Energies are from the valence-band top, and states are counted down to −12 eV, or −17 for Er 5d and Cl 3p. A shell may have gaps between its marks, so its centre is a mean and needn't be a level. Weight in a distant band can pull a mark far out, and the centre too.", "The shares of the highest filled and the lowest empty state are means over any states that are degenerate with them. Those within 0.3 eV can differ, since a flatter band nearby can outweigh that state.", "The rest of the states lies in shells that aren't named, such as most elements' outer s, or in no orbital, as between the atoms. Most metals' empty p shells aren't projected on, so their neighbours' counts and shares take in part of that weight.", "The d shell of Er is wide enough to take in part of the neighbours' states, so its weight in the filled states can be too high.", "The remaining notes are on the crystal's structure and ground state.", "Er is calculated as trivalent, with its 4f electrons held in the core, so their moment and levels are left out. Its PAW file is pslibrary's, regenerated with an added f projector that was set by agreement with VASP.", "The gap in r²SCAN+rVV10 is usually too narrow, but the 4f levels that are left out, above all Pr's and Tb's, can really lie inside a wide gap, and make the real one narrower still."], "values": {"filled_shells": {"Er 5d": {"electrons_per_atom": 1.9, "centre_eV": null, "lower_mark_eV": null, "upper_mark_eV": -2.9}, "H 1s": {"electrons_per_atom": 1.2, "centre_eV": -4.35, "lower_mark_eV": -6.8, "upper_mark_eV": -2.6}, "Cl 3p": {"electrons_per_atom": 5.3, "centre_eV": -4.48, "lower_mark_eV": -5.8, "upper_mark_eV": -3.5}}, "shares_within_0.3_eV_of_the_valence_band_top_percent": {"H 1s": 81, "Er 5d": 11, "Cl 3p": 1, "the rest": 6}, "shares_within_0.3_eV_of_the_conduction_band_bottom_percent": {"Er 5d": 84, "Cl 3p": 10, "H 1s": 1, "the rest": 6}, "shares_of_the_highest_filled_state_percent": {"H 1s": 88, "Er 5d": 4, "the rest": 8}, "shares_of_the_lowest_empty_state_percent": {"Er 5d": 74, "Cl 3p": 16, "H 1s": 1, "the rest": 9}}, "structure": {"cell": {"a": 3.628, "c": 9.693}, "sites": [["Er", "2d", "1/3", "2/3", 0.1632], ["H", "2c", 0, 0, 0.1407], ["H", "2d", "1/3", "2/3", 0.9397], ["Cl", "2d", "1/3", "2/3", 0.656]], "relaxed_in": "r²SCAN+rVV10", "starting_structure": "a guess, made by putting other elements into another crystal's structure, and relaxing or resizing it with learned potentials"}, "ground_state": {"method": "r²SCAN+rVV10", "program": "our DFT code", "energy_above_hull_meV_per_atom": 0, "magnetic_order_without_4f_moments": "none"}, "notes_on_the_results": {"notes": ["Part of Er 5d lies far down, among the s bands, which pull its lower mark down to −9.2 eV, and can pull its centre too, which comes out at −4.45 eV, so neither is given as a value."]}, "run_times": {"this_property": ["Our DFT code, r²SCAN+rVV10 single point with density of states (8 atoms, 192 k-points, 1,944-point k-mesh for the density of states): 9 s on 16 vCPUs (Intel Xeon)."]}}